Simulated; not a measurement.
{"material": "P2₁/m HfS₃(001) on Ia-3 Mg₃P₂(110)", "family": "junctions of semiconductors and insulators", "design": {"substrate": "Mg3P2", "film": "HfS3", "fit": 1}, "method": "One abrupt interface between two stoichiometric slabs in vacuum, at 0 K, with the film strained to the substrate. Indices are on the axes of each space group's standard setting. Each crystal was relaxed beforehand in r²SCAN+rVV10 in VASP. The learned potential PET-MAD ranked its faces and endings, and with D3 chose the arrangement, and but for magnetic metals and some other magnets set the film's thinning and inner displacements and each slab's far face, which DFT holds as they are. r²SCAN+rVV10 in our DFT code (PAW, 480 eV, dipole correction) relaxed up to 6 Å on each side of the interface, and the same atoms of each slab alone, for up to three pairs of endings. The values are those of the pair with the highest work of separation less the cost of its two cuts, which is the potential's less what the bare slabs gain in DFT. Band edges are those of the unstrained bulk crystals in HSE06, plus any spin–orbit shift from r²SCAN in VASP, lined up by the atoms' potentials in each slab's middle, and followed to the interface along any field there.", "check_against_measurements": {"summary": "The valence offsets were compared with published measurements on 103 pairs, whatever face was measured, and the conduction offsets on 40, many of them derived from measured gaps. They were 0.91 and 0.93 eV off (root mean square). Half of the valence offsets were within 0.38 eV, but 19 missed by over 1 eV, and the worst by 3.9 eV. Sorted afterwards, those with a face that is said to be made neutral by a partly filled plane, or with a warning of a field, did no better than predicting no change, and those with a gap of over 6 eV were about 1.2 eV off. The work and the dipole are unchecked. About a fifth of the library was added after this comparison: most of its magnets, ordered alloys and semimetals, every crystal of over 24 atoms, and those with Pr, Nd or a noble gas.", "properties": {"valence offset": {"bar": "missed, with a mean error in a change of 0.92 eV, against a bar of 0.35 and 1.76 for predicting no change", "least_change_taken_as_resolved": "0.95 eV"}, "conduction offset": {"bar": "missed, with a mean error in a change of 0.70 eV, against a bar of 0.35 and 1.42 for predicting no change", "least_change_taken_as_resolved": "0.95 eV"}}}, "warnings": ["Only those faces of Mg₃P₂ that have small cells were tried, so it may have one of lower energy.", "Nothing tests how far the two crystals would react in time, or whether this interface could be grown. Other faces, endings or oxygen contents can give very different values."], "substrate": {"formula": "Mg3P2", "space_group": "Ia-3", "lattice_lengths_A": [11.969, 11.969, 11.969], "face": "(110)", "cells_in_the_ending": 1, "outer_planes_before_relaxing": "Mg₄P₃, Mg₂P at 0.4 Å, Mg₃P₃ at 2.2 Å, Mg₃P at 2.5 Å", "on_the_relaxed_bare_face": "each element's outermost atom lies at a depth of 0.0 Å for P and 0.3 Å for Mg", "hse06_gap_eV": 2.23, "r2scan_rvv10_gap_without_spin_orbit_coupling_eV": 1.91, "spin_orbit_coupling_included": false, "bare_ionisation_energy_eV": 5.54, "bare_electron_affinity_eV": 3.31}, "film": {"formula": "HfS3", "space_group": "P2_1/m", "lattice_lengths_A": [5.096, 3.591, 8.996], "face": "(001)", "cells_in_the_ending": 1, "outer_planes_before_relaxing": "S₂, Hf at 1.6 Å, S at 2.5 Å", "on_the_relaxed_bare_face": "each element's outermost atom lies at a depth of 0.0 Å for S and 1.6 Å for Hf", "note": "The lattice lengths are the unstrained crystal's, and the bare levels the strained film's.", "hse06_gap_eV": 1.94, "r2scan_rvv10_gap_without_spin_orbit_coupling_eV": 1.41, "spin_orbit_coupling_included": true, "bare_ionisation_energy_eV": 6.37, "bare_electron_affinity_eV": 4.44}, "fit": "6 cells of HfS₃(001) on 1 of Mg₃P₂(110), with [2-10] along [1-1-1], in 101.3 Å² and 244 atoms; the film is strained by −3.8% and −4.1% in the plane and +2.7% along its normal", "values": {"valence_offset_eV": -0.05, "conduction_offset_eV": -0.34, "work_of_separation_J_per_m2": 0.62, "shortest_distance_across_A": 2.17, "interface_dipole_eV": 0.79, "alignment": "between types I and II, as the two valence edges are nearly level"}, "standard_errors": {"work_of_separation_J_per_m2": 0.03, "valence_offset_eV": 0.13, "conduction_offset_eV": 0.13, "interface_dipole_eV": 0.08, "shortest_distance_across_A": 0.01}, "definitions": {"valence_offset_eV": "The film's valence edge less the substrate's.", "conduction_offset_eV": "The film's conduction edge less the substrate's.", "work_of_separation_J_per_m2": "The energy to part the interface into two relaxed slabs, with the film still strained.", "shortest_distance_across_A": "The shortest distance between an atom of the substrate and one of the film.", "interface_dipole_eV": "How far joining raises the film's levels against the substrate's, from where a common vacuum level puts them.", "standard_errors": "Rough allowances for tied endings, a field in a slab, charge in r²SCAN's bands or a semimetal's gap on the k-mesh. They aren't statistical, and leave out the method's own error."}, "search": ["the learned potential PET-MAD, with D3's dispersion, relaxed 32 placings of 2 pairs of endings, and has a work of separation of 0.66 J/m² for this one", "Mg₃P₂ ends, before relaxing and in one cell of its face, in Mg₄P₃, Mg₂P at 0.4 Å, Mg₃P₃ at 2.2 Å, Mg₃P at 2.5 Å", "HfS₃ ends, before relaxing and in one cell of its face, in S₂, Hf at 1.6 Å, S at 2.5 Å"], "other_endings": ["in the same DFT with Mg₃P₂ ending in Mg₃P₃, Mg₃P at 0.5 Å, Mg₄P₃ at 2.3 Å, Mg₂P at 2.5 Å, which ranks 0.06 J/m² behind: valence offset −0.30 eV, conduction offset −0.60 eV, dipole +0.63 eV and work of separation 0.55 J/m², with a bare ionisation energy of 5.45 eV for Mg₃P₂ and S–P nearest across (its joined cell's furthest atom, of P, moved 0.65 Å)", "another pair of endings ties with the first, in this ranking or in the potential's alone, so its values could have come first"], "bonding": "shortest distance across 2.17 Å (S–P, the film's atom first); contacts within 1.17 times their covalent radii and 0.7 Å of both atoms' shortest: S–P 2.0 per nm² at 2.17 Å, S–Mg 5.9 per nm² at 2.47–2.70 Å", "structure": {"cell_A": [[10.365, 0.0, 0.0], [-3.455, 9.772, 0.0], [0.0, 0.0, 60.48]], "symbols": "Mg Mg P Mg P P Mg P Mg Mg P Mg Mg Mg P P Mg Mg Mg P Mg Mg P Mg P P Mg P Mg Mg P Mg Mg Mg P P Mg Mg Mg P Mg Mg P Mg P P Mg P Mg Mg P Mg Mg Mg P P Mg Mg Mg P Mg Mg P Mg P P Mg P Mg Mg P Mg Mg Mg P P Mg Mg Mg P Mg Mg P Mg P P Mg P Mg Mg P Mg Mg Mg P P Mg Mg Mg P S S Hf S S Hf S S S S Hf S S Hf S S S S Hf S S Hf S S S S Hf S S Hf S S S S Hf S S Hf S S S S Hf S S Hf S S S S Hf S S Hf S S S S Hf S S Hf S S S S Hf S S Hf S S S S Hf S S Hf S S S S Hf S S Hf S S S S Hf S S Hf S S S S Hf S S Hf S S S S Hf S S Hf S S S S Hf S S Hf S S S S Hf S S Hf S S S S Hf S S Hf S S S S Hf S S Hf S S", "substrate_atoms": 100, "positions_from_the_learned_potential_A": [[0.94, 4.81, 7.46], [4.31, 2.54, 7.45], [4.99, 0.21, 7.31], [7.43, 6.69, 7.72], [1.79, 2.48, 7.54], [5.17, 7.39, 7.47], [2.83, 7.98, 7.75], [-1.51, 4.7, 7.69], [-0.65, 2.34, 8.0], [2.65, 0.11, 8.04], [1.91, 6.11, 9.36], [5.89, 8.78, 9.43], [5.91, 1.01, 9.5], [4.55, 5.99, 9.47], [5.06, 3.52, 9.67], [-1.92, 8.3, 9.6], [7.56, 3.78, 9.73], [2.45, 3.57, 9.81], [-0.6, 6.09, 9.77], [8.47, 1.34, 9.87], [-0.84, 9.65, 11.49], [2.42, 7.32, 11.55], [5.01, 7.45, 11.58], [-0.61, 2.58, 11.73], [-1.72, 4.9, 11.77], [5.18, 0.01, 11.77], [7.49, 7.2, 11.82], [1.89, 2.33, 11.94], [4.51, 2.47, 11.98], [7.74, 0.1, 12.03], [-1.56, 8.44, 13.67], [7.52, 3.68, 13.73], [4.51, 6.28, 13.74], [-0.61, 6.0, 13.79], [1.89, 6.34, 13.87], [8.8, 1.45, 13.87], [2.4, 3.87, 13.96], [0.97, 8.79, 14.01], [0.97, 0.98, 14.01], [5.02, 3.78, 14.07], [4.42, 9.77, 15.71], [-2.63, 7.52, 15.77], [8.47, 5.0, 15.79], [4.28, 2.16, 15.93], [5.18, 7.33, 15.99], [1.73, 2.44, 15.99], [-0.83, 2.73, 16.04], [1.89, 9.66, 16.19], [2.63, 7.14, 16.21], [5.94, 4.89, 16.26], [8.8, 1.11, 17.9], [2.49, 3.9, 17.97], [-0.97, 5.87, 17.97], [1.06, 1.01, 18.02], [-1.89, 8.32, 18.1], [5.02, 3.43, 18.1], [0.61, 8.66, 18.19], [5.85, 8.37, 18.24], [6.3, 1.2, 18.24], [1.56, 6.22, 18.3], [6.08, 4.79, 19.94], [9.31, 2.41, 20.0], [1.56, 2.56, 20.02], [2.85, 7.46, 20.17], [5.18, -0.0, 20.22], [-1.73, 4.89, 20.22], [4.06, 2.31, 20.27], [5.35, 7.21, 20.42], [-2.4, 7.36, 20.44], [0.83, 4.98, 20.5], [5.39, 3.56, 22.04], [0.61, 8.56, 22.21], [1.02, 1.32, 22.17], [6.32, 1.1, 22.24], [8.79, 1.45, 22.39], [1.92, 6.35, 22.26], [5.84, 8.74, 22.45], [7.88, 3.91, 22.5], [4.44, 5.86, 22.51], [-1.9, 8.6, 22.62], [0.99, 4.85, 24.04], [4.18, 2.6, 23.95], [5.03, 0.12, 24.25], [7.66, 6.96, 24.44], [1.67, 2.39, 24.37], [5.18, 7.37, 24.54], [2.62, 7.61, 24.46], [-1.53, 4.79, 24.7], [-0.81, 2.3, 24.74], [2.55, 0.06, 24.74], [1.91, 5.9, 26.06], [6.05, 8.85, 26.43], [5.67, 1.13, 26.5], [4.33, 5.88, 26.51], [4.97, 3.51, 26.04], [-1.79, 8.45, 26.61], [7.35, 3.8, 26.5], [2.49, 3.49, 26.49], [-0.41, 6.28, 26.64], [8.22, 1.24, 26.7], [6.35, 6.24, 53.17], [-1.37, 7.17, 53.17], [-0.96, 9.15, 51.58], [7.1, 8.34, 50.64], [-0.39, 7.52, 49.69], [7.68, 6.71, 48.75], [-2.3, 8.7, 47.15], [6.12, 7.97, 47.16], [-0.48, 7.51, 44.03], [7.94, 6.79, 44.03], [-2.03, 8.78, 42.44], [6.03, 7.96, 41.49], [-1.45, 7.15, 40.54], [6.61, 6.33, 39.59], [7.0, 8.32, 37.99], [-0.7, 9.23, 38.0], [-1.55, 7.14, 34.87], [6.87, 6.41, 34.87], [7.27, 8.4, 33.28], [-0.8, 9.22, 32.3], [7.84, 6.79, 31.38], [-0.21, 7.57, 30.4], [5.94, 7.93, 28.81], [-1.94, 8.75, 28.77], [1.74, 4.61, 53.17], [4.39, 5.54, 53.17], [4.79, 7.52, 51.58], [2.49, 6.71, 50.64], [5.37, 5.89, 49.69], [3.07, 5.08, 48.75], [3.46, 7.07, 47.15], [1.51, 6.35, 47.16], [5.28, 5.88, 44.03], [3.33, 5.16, 44.03], [3.73, 7.15, 42.44], [1.43, 6.33, 41.49], [4.31, 5.52, 40.54], [2.0, 4.7, 39.59], [2.39, 6.69, 37.99], [5.06, 7.6, 38.0], [4.21, 5.51, 34.87], [2.27, 4.78, 34.87], [2.66, 6.77, 33.28], [4.96, 7.61, 32.3], [3.24, 5.15, 31.43], [5.56, 5.94, 30.45], [1.49, 6.37, 29.1], [3.86, 7.15, 28.83], [5.19, 9.5, 53.17], [0.94, 0.66, 53.17], [1.34, 2.64, 51.58], [9.4, 1.82, 50.64], [1.92, 1.01, 49.69], [9.98, 0.19, 48.75], [0.0, 2.18, 47.15], [8.42, 1.46, 47.16], [1.82, 1.0, 44.03], [10.24, 0.27, 44.03], [0.27, 2.26, 42.44], [8.34, 1.45, 41.49], [0.85, 0.63, 40.54], [5.46, 9.59, 39.59], [9.3, 1.8, 37.99], [1.6, 2.71, 38.0], [0.76, 0.62, 34.87], [5.72, 9.67, 34.87], [9.57, 1.88, 33.28], [1.52, 2.68, 32.3], [10.15, 0.25, 31.33], [2.12, 1.08, 30.38], [8.5, 1.48, 28.85], [0.56, 2.37, 28.79], [0.59, 7.87, 53.17], [3.24, 8.8, 53.17], [7.1, 1.01, 51.58], [4.8, 0.19, 50.64], [4.22, 9.15, 49.69], [1.92, 8.34, 48.75], [5.76, 0.55, 47.15], [0.36, 9.6, 47.16], [4.12, 9.14, 44.03], [2.18, 8.42, 44.03], [6.03, 0.63, 42.44], [0.28, 9.59, 41.49], [3.15, 8.78, 40.54], [0.85, 7.96, 39.59], [4.7, 0.18, 37.99], [7.36, 1.08, 38.0], [3.06, 8.76, 34.87], [1.11, 8.04, 34.87], [4.97, 0.26, 33.28], [7.28, 1.06, 32.29], [2.08, 8.39, 31.41], [4.34, 9.2, 30.38], [0.45, 9.66, 28.93], [5.93, 0.62, 28.98], [7.5, 2.99, 53.17], [-0.21, 3.91, 53.17], [0.19, 5.89, 51.58], [8.25, 5.08, 50.64], [0.77, 4.26, 49.69], [8.83, 3.45, 48.75], [-1.15, 5.44, 47.15], [7.27, 4.72, 47.16], [0.67, 4.25, 44.03], [9.09, 3.53, 44.03], [-0.88, 5.52, 42.44], [7.19, 4.7, 41.49], [-0.3, 3.89, 40.54], [7.76, 3.07, 39.59], [8.15, 5.06, 37.99], [0.45, 5.97, 38.0], [-0.4, 3.88, 34.87], [8.02, 3.15, 34.87], [8.42, 5.14, 33.28], [0.34, 5.96, 32.34], [9.0, 3.49, 31.39], [0.92, 4.35, 30.44], [7.38, 4.75, 28.86], [-0.89, 5.47, 28.92], [2.89, 1.36, 53.17], [5.54, 2.28, 53.17], [5.95, 4.26, 51.58], [3.64, 3.45, 50.64], [6.52, 2.63, 49.69], [4.22, 1.82, 48.75], [4.61, 3.81, 47.15], [2.67, 3.09, 47.16], [6.43, 2.63, 44.03], [4.48, 1.9, 44.03], [4.88, 3.89, 42.44], [2.58, 3.07, 41.49], [5.46, 2.26, 40.54], [3.15, 1.45, 39.59], [3.54, 3.43, 37.99], [6.21, 4.34, 38.0], [5.36, 2.25, 34.87], [3.42, 1.53, 34.87], [3.82, 3.51, 33.28], [6.14, 4.32, 32.34], [4.39, 1.9, 31.42], [6.69, 2.72, 30.41], [2.65, 3.14, 28.94], [4.98, 3.96, 29.11]], "relaxed_positions_A": [[0.94, 4.81, 7.46], [4.31, 2.54, 7.45], [4.99, 0.21, 7.31], [7.43, 6.69, 7.72], [1.79, 2.48, 7.54], [5.17, 7.39, 7.47], [2.83, 7.98, 7.75], [-1.51, 4.7, 7.69], [-0.65, 2.34, 8.0], [2.65, 0.11, 8.04], [1.91, 6.11, 9.36], [5.89, 8.78, 9.43], [5.91, 1.01, 9.5], [4.55, 5.99, 9.47], [5.06, 3.52, 9.67], [-1.92, 8.3, 9.6], [7.56, 3.78, 9.73], [2.45, 3.57, 9.81], [-0.6, 6.09, 9.77], [8.47, 1.34, 9.87], [-0.84, 9.65, 11.49], [2.42, 7.32, 11.55], [5.01, 7.45, 11.58], [-0.61, 2.58, 11.73], [-1.72, 4.9, 11.77], [5.18, 0.01, 11.77], [7.49, 7.2, 11.82], [1.89, 2.33, 11.94], [4.51, 2.47, 11.98], [7.74, 0.1, 12.03], [-1.56, 8.44, 13.67], [7.52, 3.68, 13.73], [4.51, 6.28, 13.74], [-0.61, 6.0, 13.79], [1.89, 6.34, 13.87], [8.8, 1.45, 13.87], [2.4, 3.87, 13.96], [0.97, 8.79, 14.01], [0.97, 0.98, 14.01], [5.02, 3.78, 14.07], [4.42, 9.77, 15.71], [-2.63, 7.52, 15.77], [8.47, 5.0, 15.79], [4.28, 2.16, 15.93], [5.18, 7.33, 15.99], [1.73, 2.44, 15.99], [-0.83, 2.73, 16.04], [1.89, 9.66, 16.19], [2.63, 7.14, 16.21], [5.94, 4.89, 16.26], [8.8, 1.11, 17.9], [2.49, 3.9, 17.97], [-0.97, 5.87, 17.97], [1.06, 1.01, 18.02], [-1.89, 8.32, 18.1], [5.02, 3.43, 18.1], [0.61, 8.66, 18.19], [5.85, 8.37, 18.24], [6.3, 1.2, 18.24], [1.56, 6.22, 18.3], [6.08, 4.79, 19.94], [9.31, 2.41, 20.0], [1.56, 2.56, 20.02], [2.85, 7.46, 20.17], [5.18, 0.0, 20.22], [-1.73, 4.89, 20.22], [4.06, 2.31, 20.27], [5.35, 7.21, 20.42], [-2.4, 7.36, 20.44], [0.83, 4.98, 20.5], [5.39, 3.56, 22.05], [0.6, 8.56, 22.21], [1.03, 1.33, 22.18], [6.32, 1.11, 22.24], [8.8, 1.46, 22.4], [1.92, 6.35, 22.27], [5.84, 8.75, 22.46], [7.89, 3.92, 22.51], [4.43, 5.85, 22.52], [-1.9, 8.59, 22.64], [0.99, 4.87, 24.07], [4.2, 2.6, 23.98], [5.03, 0.13, 24.24], [7.64, 6.94, 24.44], [1.68, 2.4, 24.38], [5.18, 7.37, 24.55], [2.62, 7.63, 24.48], [-1.53, 4.79, 24.73], [-0.79, 2.3, 24.77], [2.55, 0.07, 24.77], [1.93, 5.92, 26.11], [6.03, 8.85, 26.44], [5.66, 1.1, 26.52], [4.36, 5.89, 26.54], [4.99, 3.5, 26.11], [-1.81, 8.45, 26.65], [7.38, 3.77, 26.53], [2.49, 3.5, 26.51], [-0.41, 6.29, 26.66], [8.2, 1.23, 26.73], [6.34, 6.23, 53.19], [-1.38, 7.16, 53.19], [-0.97, 9.14, 51.6], [7.09, 8.33, 50.66], [-0.4, 7.51, 49.71], [7.67, 6.7, 48.77], [-2.31, 8.68, 47.17], [6.11, 7.96, 47.18], [-0.49, 7.5, 44.05], [7.93, 6.78, 44.05], [-2.04, 8.77, 42.46], [6.02, 7.95, 41.51], [-1.46, 7.14, 40.56], [6.6, 6.32, 39.62], [6.99, 8.31, 38.02], [-0.71, 9.22, 38.03], [-1.56, 7.12, 34.9], [6.86, 6.4, 34.9], [7.26, 8.39, 33.3], [-0.8, 9.21, 32.31], [7.84, 6.77, 31.4], [-0.2, 7.55, 30.39], [5.92, 7.92, 28.81], [-1.96, 8.74, 28.79], [1.73, 4.6, 53.19], [4.38, 5.53, 53.19], [4.78, 7.51, 51.6], [2.48, 6.7, 50.66], [5.36, 5.88, 49.71], [3.06, 5.07, 48.77], [3.45, 7.06, 47.17], [1.5, 6.34, 47.18], [5.27, 5.87, 44.05], [3.32, 5.15, 44.05], [3.72, 7.14, 42.46], [1.42, 6.32, 41.51], [4.3, 5.51, 40.56], [1.99, 4.69, 39.62], [2.38, 6.68, 38.02], [5.05, 7.59, 38.03], [4.2, 5.5, 34.9], [2.26, 4.77, 34.9], [2.65, 6.76, 33.3], [4.95, 7.59, 32.31], [3.23, 5.14, 31.44], [5.55, 5.92, 30.43], [1.49, 6.35, 29.09], [3.83, 7.16, 28.86], [5.18, 9.49, 53.19], [0.93, 0.65, 53.19], [1.33, 2.63, 51.6], [9.39, 1.81, 50.66], [1.91, 0.99, 49.71], [9.97, 0.18, 48.77], [-0.01, 2.17, 47.17], [8.41, 1.45, 47.18], [1.81, 0.99, 44.05], [10.23, 0.26, 44.05], [0.26, 2.25, 42.46], [8.33, 1.44, 41.51], [0.84, 0.62, 40.56], [5.45, 9.58, 39.62], [9.29, 1.79, 38.02], [1.59, 2.7, 38.03], [0.75, 0.61, 34.9], [5.71, 9.66, 34.9], [9.56, 1.87, 33.3], [1.51, 2.67, 32.32], [10.14, 0.24, 31.36], [2.12, 1.07, 30.39], [8.48, 1.47, 28.87], [0.57, 2.36, 28.79], [0.58, 7.86, 53.19], [3.23, 8.79, 53.19], [7.09, 1.0, 51.6], [4.79, 0.18, 50.66], [4.21, 9.14, 49.71], [1.91, 8.33, 48.77], [5.75, 0.54, 47.17], [0.35, 9.59, 47.18], [4.11, 9.13, 44.05], [2.17, 8.41, 44.05], [6.02, 0.62, 42.46], [0.27, 9.58, 41.51], [3.14, 8.76, 40.56], [0.84, 7.95, 39.62], [4.69, 0.16, 38.02], [7.35, 1.07, 38.03], [3.05, 8.75, 34.9], [1.1, 8.03, 34.9], [4.96, 0.25, 33.3], [7.26, 1.05, 32.31], [2.07, 8.38, 31.43], [4.33, 9.19, 30.4], [0.46, 9.66, 28.95], [5.91, 0.61, 29.02], [7.49, 2.97, 53.19], [-0.22, 3.9, 53.19], [0.18, 5.88, 51.6], [8.24, 5.07, 50.66], [0.76, 4.25, 49.71], [8.82, 3.44, 48.77], [-1.16, 5.43, 47.17], [7.26, 4.71, 47.18], [0.66, 4.24, 44.05], [9.08, 3.52, 44.05], [-0.89, 5.51, 42.46], [7.18, 4.69, 41.51], [-0.31, 3.88, 40.56], [7.75, 3.06, 39.62], [8.14, 5.05, 38.02], [0.44, 5.96, 38.03], [-0.41, 3.87, 34.9], [8.01, 3.14, 34.9], [8.41, 5.13, 33.3], [0.33, 5.95, 32.35], [8.99, 3.49, 31.4], [0.91, 4.34, 30.43], [7.38, 4.76, 28.89], [-0.91, 5.46, 28.94], [2.88, 1.35, 53.19], [5.53, 2.27, 53.19], [5.94, 4.25, 51.6], [3.63, 3.44, 50.66], [6.51, 2.62, 49.71], [4.21, 1.81, 48.77], [4.6, 3.8, 47.17], [2.66, 3.08, 47.18], [6.42, 2.62, 44.05], [4.47, 1.89, 44.05], [4.87, 3.88, 42.46], [2.57, 3.06, 41.51], [5.45, 2.25, 40.56], [3.14, 1.44, 39.62], [3.53, 3.42, 38.02], [6.2, 4.33, 38.03], [5.35, 2.24, 34.9], [3.41, 1.52, 34.9], [3.81, 3.5, 33.3], [6.13, 4.32, 32.36], [4.38, 1.88, 31.44], [6.67, 2.72, 30.4], [2.64, 3.12, 28.95], [4.98, 3.93, 29.1]], "largest_force_eV_per_A": 0.017}, "notes_on_the_results": {"warnings": ["In the slab of HfS₃, the elements' potentials have shifted from the bulk's by amounts that differ by 0.31 eV, and their mean places its edges."]}, "run_times": ["structure search with the learned potential PET-MAD and D3 (244 atoms): 469 s on 16 vCPUs (AMD EPYC).", "r²SCAN+rVV10 potentials and edges of a bulk crystal in our DFT code, 2 runs (8 to 40 atoms): 7 to 16 s each on 16 vCPUs (Intel Xeon).", "HSE06 band edges of a bulk crystal in our DFT code, 2 runs (8 to 40 atoms): 13 to 53 s each on 16 vCPUs (Intel Xeon).", "r²SCAN+rVV10 relaxation of a slab in our DFT code, 5 runs (100 to 244 atoms): 29 to 790 s each on 16 vCPUs (AMD EPYC).", "r²SCAN+rVV10 single point of a slab in our DFT code, 5 runs (100 to 244 atoms): 29 to 216 s each on 16 vCPUs (AMD EPYC)."]}